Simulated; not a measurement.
{"property": "local vibrational modes of a defect", "host": "monoclinic HfO₂", "formula": "HfO2", "defect": "an interstitial N paired with an interstitial N", "symbol": "N_i–N_i", "charge": "+4", "space_group_of_the_host": "P2_1/c", "series": ["Local modes of an interstitial N paired with another defect, in monoclinic HfO₂", "Local modes of N_i–N_i in monoclinic HfO₂, by charge", "Local modes of N_i–N_i(+4) across hosts"], "method": "Every value is calculated by DFT, and not measured, in the plane-wave PAW program VASP 6.6.1, and is in the meta-GGA r²SCAN unless it's under another method's name. The cell has 96 sites, on the lattice of r²SCAN in our DFT code, with one mean-value k-point, a cutoff of 500 eV and the PAW files Hf_sv_GW, N_GW_new and O_GW_new. Its charge has a uniform background, and its forces no correction for that. Each run began with a rough one in PBEsol, from neutral atoms, whose mismatch in charge can set off a BRMIX warning there. The form and spin that it starts from were the lowest at this charge in HSE06, in a search of many sites, shapes and spins in our DFT code, on an earlier build, in which this charge is stable for some Fermi levels. That leaves out states whose carrier spreads into the host's bands. Such a search misses a lower form in about 4% of cases. r²SCAN relaxed that start, and moved each light atom (N#2 and N#1) by ±0.02 Å along three axes. The other force constants began as the perfect supercell's in r²SCAN, with guessed springs for new bonds. Those that a local mode needs were then calculated, by further moves along it, until at least 95% of it lay along calculated moves. That analysis is by our own code. To compare methods, the screened hybrid HSE06 and the GGAs PBEsol and RPBE were each set to relax the defect in that cell, and to move it there along the highest of those modes, up to three (only the highest of a degenerate set), allowing for a small change in their shape. All keep that one lattice. Each method's own would change its values. There is no dispersion term, spin–orbit coupling, temperature or zero-point expansion of the lattice.", "lab_check": "For modes of heavier atoms, r²SCAN passed a check against 45 measured lines in semiconductors, with none in an oxide. It found no mode for one. Its harmonic values of the rest were 2.0% off on average and 9% at worst, and its changes between defects in one host were 8% off, with the right sign in 269 of the 270 that were over 3%. HSE06 was about 2% off, and PBEsol and RPBE 3 to 4% too low. Over both H and heavier atoms, 45 isotope shifts were 4.6% off. Most of the measured lines were read in abstracts, reviews and tables, and no mode in a gap of the host's bands was among them.", "known_error": "In 95 defects in oxides, nitrides and other crystals with wide gaps, a cell of about twice this size changed local modes by 0.5% on average and 2.6% at most, but for one that relaxed otherwise. A 2×2×2 k-mesh changed those of about 120 defects by 0.2% on average and 3% at most. Harder PAW files at 950 eV changed 115 defects' modes by 0.5% on average and 7% at most. Moving every atom changed three defects' by at most 0.2%. A mode near a band's edge can count as local in one cell and not in another, and one can be missed if it's weakly localised, above all in a gap, or if it lies mostly on a displaced neighbour. Under 1,000 cm⁻¹ HSE06's values, which come from its forces, are now and then rough. ", "definitions": "A local mode here lies outside the perfect crystal's phonon bands (over 1% above their top, or in a gap and 2.5% clear of them), and has at least 30% of its kinetic energy on the light atoms and their neighbours. The defect's other atoms may have modes of their own, which are given apart, and only where they were calculated and lie over 2% above the bands. The point group is that of the atoms within about 3 Å of the defect, to 0.05 Å. Modes that it makes degenerate are given as one, at their mean, since the cell's shape and its k-points can split them, and can lower the point group too. Wavenumbers are harmonic unless they're called anharmonic, and are for each element's commonest isotope. Whether a mode shows in infrared absorption or Raman scattering isn't calculated. A light atom's force constants and own wavenumbers are with every other atom held, along its three principal axes, and aren't lines of a spectrum. Its quartiles are those of the wavenumbers among which its kinetic energy along that axis is shared once all atoms move. Inside the host's bands these are rough, since they rest mostly on the perfect crystal's force constants, and are no sharp lines. A small v is a vacancy.", "structure_in_r²SCAN": {"shape": "One N lies between the sites, with 2 O at 1.41 to 1.42 Å, 1 N at 1.49 Å and 4 Hf at 2.61 to 2.94 Å. One N lies between the sites, with 2 O at 1.41 to 1.42 Å, 1 N at 1.49 Å and 4 Hf at 2.61 to 2.94 Å. Those two atoms are 1.49 Å apart.", "point_group": "Ci", "atoms_Å": {"N#1": "0.000 0.000 0.000", "N#2": "-0.768 -0.483 -1.188", "O#3": "-0.081 -1.685 -1.462", "O#4": "-0.687 1.202 0.275", "O#5": "-0.379 0.459 -2.174", "O#6": "-0.389 -0.943 0.987", "Hf#7": "1.630 -0.407 -2.206", "Hf#8": "-2.398 -0.076 1.019", "Hf#9": "-1.772 -3.114 -1.690", "Hf#10": "1.004 2.631 0.503", "Hf#11": "-1.714 2.251 -1.688", "Hf#12": "0.946 -2.735 0.500"}, "largest_force_left_eV/Å": 0.009}, "electrons_in_r²SCAN": {"net_spin_μB": 0, "least_gap_within_one_spin_at_the_k_point_eV": 4.47, "energies_of_other_net_spins_above_it_unrelaxed_eV": {"2 μB": 4.52}}, "top_of_the_host's_phonon_bands_in_r²SCAN": "820 cm⁻¹, from the force constants of a perfect cell of 144 sites. Those lack the long-range field of the longest longitudinal optical waves, which may lie higher, or in a gap. Without that field a gap among the optical bands can also close, and a mode in it then isn't listed.", "local_modes": [{"r²SCAN_wavenumber_cm⁻¹": 1028, "degeneracy": 1, "lies": "25% above the host's phonon bands", "motion": "It's shared by N#1 and N#2.", "shares_of_its_kinetic_energy": {"N#1": 0.42, "N#2": 0.41, "O#6": 0.04, "O#5": 0.04, "O#4": 0.04, "O#3": 0.04}, "moves_for_a_longest_of_1": {"N#1": "0.96 0.10 -0.27", "N#2": "-0.95 -0.10 0.26", "O#3": "0.26 -0.10 -0.05", "O#4": "-0.26 0.10 0.05", "O#5": "0.26 0.11 -0.12", "O#6": "-0.26 -0.11 0.12"}, "changes_of_bonds_with_those_moves": {"N#2–O#3": 0.65, "N#2–O#5": 0.73, "N#1–N#2": 0.62, "N#2–Hf#7": 0.99, "N#2–Hf#8": -0.76, "N#2–Hf#9": -0.38, "N#2–Hf#11": -0.17, "N#1–O#4": 0.66, "N#1–O#6": 0.74, "N#1–Hf#8": 0.99, "N#1–Hf#7": -0.76, "N#1–Hf#10": -0.38, "N#1–Hf#12": -0.17}, "isotopes_in_r²SCAN": [{"change": "¹⁵N in place of ¹⁴N at N#2 and N#1", "wavenumber_cm⁻¹": 1000, "shift_cm⁻¹": -28.7}], "by_method_cm⁻¹": {"r²SCAN": 1028, "HSE06": 1082, "PBEsol": 1002, "RPBE": 996, "r²SCAN on a shifted 2×2×2 k-mesh": 1028}, "methods'_range_as_%_of_their_mean": 8.4}, {"r²SCAN_wavenumber_cm⁻¹": 984, "degeneracy": 1, "lies": "20% above the host's phonon bands", "motion": "It's shared by N#1 and N#2.", "shares_of_its_kinetic_energy": {"N#2": 0.32, "N#1": 0.31, "O#3": 0.1, "O#4": 0.1, "O#5": 0.08, "O#6": 0.08}, "moves_for_a_longest_of_1": {"N#1": "-0.62 0.21 0.75", "N#2": "-0.62 0.21 0.75", "O#3": "0.27 -0.36 -0.26", "O#4": "0.27 -0.36 -0.26", "O#5": "0.21 0.14 -0.40", "O#6": "0.21 0.13 -0.40"}, "changes_of_bonds_with_those_moves": {"N#2–O#3": 1.11, "N#2–O#5": 0.98, "N#2–Hf#7": 0.87, "N#2–Hf#8": -1.01, "N#2–Hf#9": 0.11, "N#2–Hf#11": -0.27, "N#1–O#4": -1.11, "N#1–O#6": -0.98, "N#1–Hf#8": -0.86, "N#1–Hf#7": 1.0, "N#1–Hf#10": -0.11, "N#1–Hf#12": 0.27}, "isotopes_in_r²SCAN": [{"change": "¹⁵N in place of ¹⁴N at N#2 and N#1", "wavenumber_cm⁻¹": 963, "shift_cm⁻¹": -20.8}], "by_method_cm⁻¹": {"r²SCAN": 984, "HSE06": 1057, "PBEsol": 974, "RPBE": 952, "r²SCAN on a shifted 2×2×2 k-mesh": 984}, "methods'_range_as_%_of_their_mean": 10.6}, {"r²SCAN_wavenumber_cm⁻¹": 888, "degeneracy": 1, "lies": "8% above the host's phonon bands", "motion": "It's shared by N#1 and N#2.", "shares_of_its_kinetic_energy": {"N#2": 0.38, "N#1": 0.38, "O#3": 0.07, "O#4": 0.07, "O#5": 0.05, "O#6": 0.05}, "moves_for_a_longest_of_1": {"N#1": "0.25 0.68 0.68", "N#2": "-0.25 -0.68 -0.69", "O#3": "-0.15 0.31 0.22", "O#4": "0.15 -0.31 -0.22", "O#5": "0.01 0.04 0.32", "O#6": "-0.01 -0.04 -0.32"}, "changes_of_bonds_with_those_moves": {"N#2–O#3": -0.98, "N#2–O#5": -0.15, "N#1–N#2": 1.79, "N#2–Hf#8": 0.5, "N#2–Hf#9": -0.84, "N#2–Hf#11": 0.44, "N#1–O#4": -0.97, "N#1–O#6": -0.16, "N#1–Hf#7": 0.5, "N#1–Hf#10": -0.84, "N#1–Hf#12": 0.44}, "isotopes_in_r²SCAN": [{"change": "¹⁵N in place of ¹⁴N at N#2 and N#1", "wavenumber_cm⁻¹": 865, "shift_cm⁻¹": -22.3}], "by_method_cm⁻¹": {"r²SCAN": 888, "HSE06": 1009, "PBEsol": 869, "RPBE": 840, "r²SCAN on a shifted 2×2×2 k-mesh": 889}, "methods'_range_as_%_of_their_mean": 18.8}, {"r²SCAN_wavenumber_cm⁻¹": 876, "degeneracy": 1, "lies": "7% above the host's phonon bands", "motion": "It's shared by N#1 and N#2.", "shares_of_its_kinetic_energy": {"N#1": 0.27, "N#2": 0.27, "O#4": 0.1, "O#3": 0.1, "O#6": 0.08, "O#5": 0.08}, "moves_for_a_longest_of_1": {"N#1": "-0.03 0.94 -0.33", "N#2": "-0.03 0.94 -0.33", "O#3": "0.12 -0.54 -0.10", "O#4": "0.12 -0.55 -0.10", "O#5": "-0.10 -0.30 0.39", "O#6": "-0.10 -0.30 0.39"}, "changes_of_bonds_with_those_moves": {"N#2–O#3": 1.29, "N#2–O#5": -1.34, "N#2–Hf#7": -0.13, "N#2–Hf#8": 0.11, "N#2–Hf#9": 0.8, "N#2–Hf#11": -0.95, "N#1–O#4": -1.3, "N#1–O#6": 1.35, "N#1–Hf#8": 0.13, "N#1–Hf#7": -0.11, "N#1–Hf#10": -0.81, "N#1–Hf#12": 0.96}, "isotopes_in_r²SCAN": [{"change": "¹⁵N in place of ¹⁴N at N#2 and N#1", "wavenumber_cm⁻¹": 860, "shift_cm⁻¹": -15.7}]}, {"r²SCAN_wavenumber_cm⁻¹": 852, "degeneracy": 1, "lies": "4% above the host's phonon bands, but so near them that the longest longitudinal optical waves, which the cell lacks, may reach it", "motion": "It's shared by N#1 and N#2.", "shares_of_its_kinetic_energy": {"N#2": 0.41, "N#1": 0.41, "O#5": 0.04, "O#6": 0.04, "O#3": 0.04, "O#4": 0.04}, "moves_for_a_longest_of_1": {"N#1": "-0.29 0.74 -0.60", "N#2": "0.29 -0.75 0.60", "O#3": "-0.18 0.12 -0.18", "O#4": "0.18 -0.12 0.18", "O#5": "0.18 0.16 -0.18", "O#6": "-0.18 -0.15 0.18"}, "changes_of_bonds_with_those_moves": {"N#2–O#3": -0.81, "N#2–O#5": 1.11, "N#1–N#2": -0.77, "N#2–Hf#8": -0.2, "N#2–Hf#9": -0.49, "N#2–Hf#11": 0.89, "N#1–O#4": -0.81, "N#1–O#6": 1.1, "N#1–Hf#7": -0.2, "N#1–Hf#10": -0.48, "N#1–Hf#12": 0.89}, "isotopes_in_r²SCAN": [{"change": "¹⁵N in place of ¹⁴N at N#2 and N#1", "wavenumber_cm⁻¹": 829, "shift_cm⁻¹": -23.1}]}], "light_atoms_in_r²SCAN": [{"atom": "N#2", "neighbours_Å": {"O#3": 1.411, "O#5": 1.419, "N#1": 1.494, "Hf#7": 2.607, "Hf#8": 2.773, "Hf#9": 2.86, "Hf#11": 2.937}, "principal_axes": [{"axis": "-0.83 0.00 0.56", "force_constant_eV/Å²": 37.9, "own_wavenumber_cm⁻¹": 858, "quartiles_cm⁻¹": [520, 980, 1030]}, {"axis": "0.04 -1.00 0.06", "force_constant_eV/Å²": 28.9, "own_wavenumber_cm⁻¹": 750, "quartiles_cm⁻¹": [480, 850, 880]}, {"axis": "0.56 0.07 0.82", "force_constant_eV/Å²": 24.1, "own_wavenumber_cm⁻¹": 684, "quartiles_cm⁻¹": [390, 640, 890]}]}, {"atom": "N#1", "neighbours_Å": {"O#4": 1.411, "O#6": 1.419, "N#2": 1.494, "Hf#8": 2.607, "Hf#7": 2.773, "Hf#10": 2.86, "Hf#12": 2.937}, "principal_axes": [{"axis": "-0.83 0.00 0.56", "force_constant_eV/Å²": 37.9, "own_wavenumber_cm⁻¹": 858, "quartiles_cm⁻¹": [520, 980, 1030]}, {"axis": "0.04 -1.00 0.06", "force_constant_eV/Å²": 28.9, "own_wavenumber_cm⁻¹": 750, "quartiles_cm⁻¹": [480, 850, 880]}, {"axis": "0.56 0.07 0.82", "force_constant_eV/Å²": 24.1, "own_wavenumber_cm⁻¹": 684, "quartiles_cm⁻¹": [390, 640, 890]}]}], "bonds_by_method_Å": {"mean from N#2 to O#3 and O#5": {"r²SCAN": 1.415, "HSE06": 1.394, "PBEsol": 1.411, "RPBE": 1.425, "r²SCAN on a shifted 2×2×2 k-mesh": 1.415}, "mean from N#1 to O#4 and O#6": {"r²SCAN": 1.415, "HSE06": 1.394, "PBEsol": 1.411, "RPBE": 1.425, "r²SCAN on a shifted 2×2×2 k-mesh": 1.415}}, "host_crystal": {"primitive_cell_Å": ["5.1136 0.0000 -0.0068", "0.0000 5.1816 0.0000", "-0.8647 0.0000 5.2237"], "supercell_matrices": {"96 sites": [[0, 0, -2], [2, 0, 1], [-1, -2, 0]]}}, "run_times": ["r²SCAN relaxation, force constants and local modes, in VASP, in the small cell (98 atoms): 3,324 s on 32 vCPUs (AMD EPYC).", "HSE06 relaxation and displacements, in VASP, in the small cell (98 atoms): 5,519 s on 32 vCPUs (Intel Xeon).", "PBEsol relaxation and displacements, in VASP, in the small cell (98 atoms): 948 s on 16 vCPUs (AMD EPYC).", "RPBE relaxation and displacements, in VASP, in the small cell (98 atoms): 1,163 s on 16 vCPUs (AMD EPYC).", "r²SCAN relaxation and displacements, in VASP, in the small cell, on a 2×2×2 k-mesh (98 atoms): 2,611 s on 32 vCPUs (Intel Xeon).", "r²SCAN single point at another spin, in VASP, in the small cell (98 atoms): 310 s on 32 vCPUs (AMD EPYC)."]}